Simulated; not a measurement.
{"series": "Competing phases: perovskite ATiO₃ with 2 La for A and 2 Ga for Ti in 8 formula units, with its cations in a quasi-random order, stress-free", "what_changes": "A", "about": "These values are gathered from the members' own records, and the series may have further members that aren't given here. A pair of members is compared in the methods that have both. The methods disagree on it if two put it in opposite orders, each by more than any stated margin, and it's otherwise too close to tell if one is within that margin. Signs are counted likewise. A percentage is null where the mean size is within the margin. Agreement between methods doesn't show that they're right.", "quantities": [{"quantity": "its energy over the compounds into which it could split, in meV per formula unit", "methods_and_checks": ["DFT in VASP at 0 K, in small ordered cells, from structures that the learned potential PET-MAD proposed. Each functional has its own relaxations, but for HSE06, which is on the r²SCAN+rVV10 structures. For such cells it has no check against measurements. A doped cell is one arrangement in one shape of cell, either of which can decide the sign of a change."], "members": [{"member": "Ba", "note": "As the cell repeats, its added La and Ga atoms form endless rows of sites under 4 Å apart.", "r²SCAN+rVV10": 24.4, "PBEsol": 27.8, "LDA": 16.0, "HSE06": 30.3}, {"member": "Ca", "note": "As the cell repeats, its added La and Ga atoms form endless rows of sites under 4 Å apart. ", "r²SCAN+rVV10": 31.9, "PBEsol": 17.8, "LDA": 26.3, "HSE06": 17.7}, {"member": "Sr", "note": "As the cell repeats, its added La and Ga atoms form endless rows of sites under 4 Å apart.", "r²SCAN+rVV10": 7.9, "PBEsol": 6.1, "LDA": -0.1, "HSE06": 13.1}], "agreement": {"margin": 1.5, "all methods": {"on_each_member's_sign": {"agree": 2, "disagree": 0, "too_close_to_tell": 1}, "on_each_pair's_order": {"agree": 2, "disagree": 1}}, "PBEsol against r²SCAN+rVV10": {"on_each_member's_sign": {"agree": 3, "disagree": 0}, "on_each_pair's_order": {"agree": 2, "disagree": 1}, "mean_difference": -4.17, "mean_absolute_difference_as_percent_of_the_mean_size": 30.1, "mean_absolute_difference_in_changes_between_members_as_percent_of_their_mean_size": 72.9}, "LDA against r²SCAN+rVV10": {"on_each_member's_sign": {"agree": 2, "disagree": 0, "too_close_to_tell": 1}, "on_each_pair's_order": {"agree": 3, "disagree": 0}, "mean_difference": -7.33, "mean_absolute_difference_as_percent_of_the_mean_size": 34.3, "mean_absolute_difference_in_changes_between_members_as_percent_of_their_mean_size": 11.7}, "HSE06 against r²SCAN+rVV10": {"on_each_member's_sign": {"agree": 3, "disagree": 0}, "on_each_pair's_order": {"agree": 2, "disagree": 1}, "mean_difference": -1.03, "mean_absolute_difference_as_percent_of_the_mean_size": 39.4, "mean_absolute_difference_in_changes_between_members_as_percent_of_their_mean_size": 83.8}}}]}